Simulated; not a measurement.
{"subject": "Diffusion of W along the coincidence interface of Ru(0001) with bcc Ta(110)", "series": ["Solutes and the host's own atoms diffusing along the coincidence interface of Ru(0001) with bcc Ta(110), in which the moving element changes", "Diffusion of W along interfaces of Ru (hcp), in which the liner or cap changes"], "method": "Plane-wave PAW r²SCAN, at a cutoff of 450 eV, with no spin–orbit coupling, zero-point energy, tunnelling or entropy. The periodic cell has 124 sites and one defect, 8.1 Å from its images. Its size is fixed, as are the atoms at its second interface, 15.1 Å away through the Ru and 9.3 Å on the other side. The perfect crystal's cell has 96 sites, and meshes that are about as dense. A learned potential proposed the defect's forms and the hops between them, some of several atoms at once, from 4.5 Å into the Ru, where heights are negative, to 1.0 Å beyond the interface. The guest wasn't tried on the sites of the Ta or inside that, where it may lie lower. An optimiser of ours then relaxed on r²SCAN's forces the forms that might be lowest, and the forms and saddles of the lowest routes, aiming at 0.03 eV/Å, on 5 k-points and with a Gaussian smearing of 0.25 eV. Those runs had no spin. It passed by those of the host's hops that the potential, corrected by the case's DFT results, put about 0.3 eV or more under their route's top. For some lesser hop it found only a path that stays under the route's top, and no saddle. Hops in which atoms pass from site to site in a ring round the cell were left out. Each relaxed hop was traced from end to end, in steps that move no atom by more than about 1 Å, so a short one may have no points but its ends and its top. No frequencies were calculated. Each energy is a single point on 31 k-points, with a search for lower electronic states, extrapolated from a smearing of 0.15 eV. There the program solves a few k-points and interpolates to the rest, and the search's trials take a coarser mesh. The other methods are such single points on r²SCAN's deciding structures, on 31 k-points, scaled to their own volume of Ru: PBEsol (360 eV, lengths × 0.9954) and RPBE (360 eV, lengths × 1.0116). Lengths, charges and moments are r²SCAN's. A route is a chain of hops that carries W on without end, at least partly along the named direction, and its migration barrier is its highest point over that defect's lowest form. A guest and its vacancy or extra atom travel together, within about half the cell's width, so routes on which they part are left out. Each activation energy counts from the lowest state in its own cell, so where the interface binds the mover it can have a higher one than the crystal and still carry more. An activation energy adds the cost of forming that defect from the lowest state of W in the same cell, with the host's atoms taken from or given to the perfect crystal.", "known_errors": "In random cases without a gap, a second search, twice as hard and on another potential, changed the easiest direction's value by 0.03 eV on average (2% of the mean value), and by over 0.1 eV in 4 of 32, and the other direction's by 0.02 eV on average (1% of the mean value), and by over 0.1 eV in 3 of 32. In tests, mostly of metals' grain boundaries, a new search in a cell of about twice the area changed the easiest direction's value by 0.15 eV on average (8% of the mean value), and by over 0.1 eV in 7 of 12, and the other direction's by 0.13 eV on average (6% of the mean value), and by over 0.1 eV in 3 of 11. One ordered boundary or interface at 0 K isn't a real one, which is more disordered and has many routes.", "lab_check": "This sort missed its lab check, of activation energies along wires' interfaces. Differences between liners or caps were off by 0.39 eV, or 128% of their measured size. Real liners and caps are often amorphous, and ours are crystals.", "clean_interface": {"method": "r²SCAN", "surface_cells_of_wire_and_partner": [6, 5], "angle_between_their_shortest_lattice_vectors_deg": 19.5, "wire_strain_percent": 0, "partner_principal_strains_percent": [0.2, -1.8], "wire_thickness_A": 15.1, "partner_thickness_A": 9.4, "wire_atoms_in_a_full_layer": 12, "wire_atoms_added_at_the_interface": 0, "wires_outer_layers": [{"atoms": 12, "spacing_from_the_partners_first_layer_A": 2.3}], "pairs_across_the_interface": {"Ru-Ta": {"shortest_A": 2.49, "within_3.79_A": {"pairs_per_nm2": 57.9, "mean_A": 3.06}}}, "work_of_separation_J_m2": 5.22, "work_of_parting_one_layer_within_the_wire_J_m2": 4.83, "found_by": "learned potentials' searches over translations and the number of the wire's atoms, with the lowest forms relaxed in r²SCAN. The orientation and termination were chosen, and the interface was kept sharp."}, "doubts": ["Some of these results are doubtful; see the notes after them."], "in_the_perfect_crystal": [{"defect": "W on a site", "searched": {"PET-MAD": {"starts": 5, "forms": 1}, "r²SCAN": {"forms": 1}}, "forms": [{"form": "A", "W": {"neighbours_A": {"Ru": [2.65, 2.65, 2.65, 2.65, 2.65, 2.65, 2.72, 2.72, 2.72, 2.72, 2.72, 2.72]}, "next_atom_beyond_those_A": 3.78, "Voronoi_volume_A3": 13.7, "from_the_nearest_Ru_site_A": 0.0, "Bader_charge_e": 0.91}, "over_the_lowest_form_eV": {"r²SCAN": 0.0}}], "lowest_form_over_the_lowest_state_of_W_here_eV": {"r²SCAN": 0.0, "PBEsol": 0.0, "RPBE": 0.0}}, {"defect": "W in place of Ru, with one Ru vacancy", "searched": {"PET-MAD": {"starts": 40, "forms": 15, "paths": 51}, "r²SCAN": {"forms": 11, "paths": 4, "further_tops_looked_at": 9}}, "forms": [{"form": "A", "W": {"neighbours_A": {"Ru": [2.65, 2.65, 2.65, 2.65, 2.65, 2.65, 2.72, 2.72, 2.72, 2.72, 2.73, 2.74]}, "next_atom_beyond_those_A": 3.77, "Voronoi_volume_A3": 13.7, "from_the_nearest_Ru_site_A": 0.0, "Bader_charge_e": 0.93}, "emptiest_Ru_site_before_it_was_emptied": {"neighbours_A": {"Ru": [2.64, 2.64, 2.64, 2.64, 2.64, 2.64, 2.7, 2.7, 2.7, 2.7, 2.7, 2.7]}, "next_atom_beyond_those_A": 3.78, "Voronoi_volume_A3": 13.5}, "nearest_atom_to_that_site_now_A": 2.61, "W_to_that_A": 5.41, "over_the_lowest_form_eV": {"r²SCAN": 0.0}}, {"form": "B", "W": {"neighbours_A": {"Ru": [2.63, 2.63, 2.64, 2.64, 2.68, 2.68, 2.68, 2.72, 2.72, 2.77, 2.77]}, "next_atom_beyond_those_A": 3.72, "Voronoi_volume_A3": 14.9, "from_the_nearest_Ru_site_A": 0.08, "Bader_charge_e": 0.89}, "emptiest_Ru_site_before_it_was_emptied": {"neighbours_A": {"Ru": [2.64, 2.64, 2.64, 2.64, 2.64, 2.64, 2.7, 2.7, 2.7, 2.7, 2.7, 2.7]}, "next_atom_beyond_those_A": 3.78, "Voronoi_volume_A3": 13.5}, "nearest_atom_to_that_site_now_A": 2.57, "W_to_that_A": 2.57, "over_the_lowest_form_eV": {"r²SCAN": 0.04}}, {"form": "C", "W": {"neighbours_A": {"Ru": [2.65, 2.65, 2.65, 2.65, 2.65, 2.66, 2.71, 2.72, 2.72, 2.72, 2.72, 2.76]}, "next_atom_beyond_those_A": 3.77, "Voronoi_volume_A3": 13.7, "from_the_nearest_Ru_site_A": 0.0, "Bader_charge_e": 0.91}, "emptiest_Ru_site_before_it_was_emptied": {"neighbours_A": {"Ru": [2.64, 2.64, 2.64, 2.64, 2.64, 2.64, 2.7, 2.7, 2.7, 2.7, 2.7, 2.7]}, "next_atom_beyond_those_A": 3.78, "Voronoi_volume_A3": 13.5}, "nearest_atom_to_that_site_now_A": 2.6, "W_to_that_A": 4.65, "over_the_lowest_form_eV": {"r²SCAN": 0.07}}, {"form": "D", "W": {"neighbours_A": {"Ru": [2.65, 2.65, 2.65, 2.65, 2.66, 2.66, 2.72, 2.72, 2.72, 2.72, 2.73, 2.73]}, "next_atom_beyond_those_A": 3.78, "Voronoi_volume_A3": 13.7, "from_the_nearest_Ru_site_A": 0.0, "Bader_charge_e": 0.91}, "emptiest_Ru_site_before_it_was_emptied": {"neighbours_A": {"Ru": [2.64, 2.64, 2.64, 2.64, 2.64, 2.64, 2.7, 2.7, 2.7, 2.7, 2.7, 2.7]}, "next_atom_beyond_those_A": 3.78, "Voronoi_volume_A3": 13.5}, "nearest_atom_to_that_site_now_A": 2.61, "W_to_that_A": 6.02, "over_the_lowest_form_eV": {"r²SCAN": 0.08}}], "lowest_form_over_the_lowest_state_of_W_here_eV": {"r²SCAN": 2.81, "PBEsol": 3.04, "RPBE": 2.64}, "main_hops": [{"hop": 1, "between_forms": ["B", "B"], "atoms_that_move_A": [["W", 2.49]], "W_at_the_top": {"neighbours_A": {"Ru": [2.45, 2.45, 2.45, 2.46]}, "next_atom_beyond_those_A": 2.98, "Voronoi_volume_A3": 17.3, "Bader_charge_e": 0.87}, "top_over_its_two_ends_eV": {"r²SCAN": [1.81, 1.81]}, "top_over_the_lowest_form_eV": {"r²SCAN": 1.85}}, {"hop": 2, "between_forms": ["C", "B"], "atoms_that_move_A": [["Ru", 2.67]], "Ru_at_the_top": {"neighbours_A": {"Ru": [2.4, 2.44, 2.44, 2.54, 2.79, 2.8, 2.83, 2.84]}, "next_atom_beyond_those_A": 3.45, "Voronoi_volume_A3": 16.7, "Bader_charge_e": 0.08}, "top_over_its_two_ends_eV": {"r²SCAN": [2.29, 2.33]}, "top_over_the_lowest_form_eV": {"r²SCAN": 2.37}}, {"hop": 3, "between_forms": ["D", "A"], "atoms_that_move_A": [["Ru", 2.57]], "Ru_at_the_top": {"neighbours_A": {"Ru": [2.45, 2.45, 2.45, 2.45]}, "next_atom_beyond_those_A": 2.94, "Voronoi_volume_A3": 17.2, "Bader_charge_e": 0.08}, "top_over_its_two_ends_eV": {"r²SCAN": [2.3, 2.38]}, "top_over_the_lowest_form_eV": {"r²SCAN": 2.38}}, {"hop": 4, "between_forms": ["D", "C"], "atoms_that_move_A": [["Ru", 2.69]], "Ru_at_the_top": {"neighbours_A": {"Ru": [2.39, 2.44, 2.44, 2.55, 2.8, 2.81, 2.81, 2.82]}, "next_atom_beyond_those_A": 3.47, "Voronoi_volume_A3": 16.7, "Bader_charge_e": 0.09}, "top_over_its_two_ends_eV": {"r²SCAN": [2.38, 2.38]}, "top_over_the_lowest_form_eV": {"r²SCAN": 2.46}}], "lowest_route_in_any_direction": {"hops_in_a_repeat": 14, "repeat_A": 4.26, "highest_hop": 4, "migration_barrier_eV": {"r²SCAN": 2.46, "PBEsol": 2.52, "RPBE": 2.26}}}, {"defect": "W as an interstitial, or on a site beside an interstitial Ru atom", "not_calculated": "The learned potential put this defect's forms, and any routes that it found, over 1 eV above another's."}], "at_the_interface": [{"defect": "W on a site", "searched": {"PET-MAD": {"starts": 28, "forms": 12}, "r²SCAN": {"forms": 6}}, "forms": [{"form": "A", "W": {"height_A": -3.26, "neighbours_A": {"Ru": [2.64, 2.65, 2.66, 2.66, 2.66, 2.68, 2.7, 2.7, 2.71, 2.71, 2.73, 2.74]}, "next_atom_beyond_those_A": 3.64, "Voronoi_volume_A3": 13.7, "from_the_nearest_Ru_site_A": 0.03, "Bader_charge_e": 0.92}, "over_the_lowest_form_eV": {"r²SCAN": 0.0}}, {"form": "B", "W": {"height_A": -3.29, "neighbours_A": {"Ru": [2.62, 2.63, 2.63, 2.65, 2.65, 2.69, 2.69, 2.7, 2.71, 2.73, 2.75, 2.77]}, "next_atom_beyond_those_A": 3.74, "Voronoi_volume_A3": 13.7, "from_the_nearest_Ru_site_A": 0.02, "Bader_charge_e": 0.92}, "over_the_lowest_form_eV": {"r²SCAN": 0.01}}], "lowest_form_over_the_lowest_state_of_W_here_eV": {"r²SCAN": 0.0, "PBEsol": 0.0, "RPBE": 0.0}}, {"defect": "W in place of Ru, with one Ru vacancy", "searched": {"PET-MAD": {"starts": 284, "forms": 184, "paths": 775}, "r²SCAN": {"forms": 32, "paths": 23, "further_tops_looked_at": 11}}, "forms": [{"form": "A", "W": {"height_A": -3.24, "neighbours_A": {"Ru": [2.62, 2.64, 2.64, 2.65, 2.66, 2.66, 2.68, 2.69, 2.74, 2.75, 2.77]}, "next_atom_beyond_those_A": 3.64, "Voronoi_volume_A3": 14.7, "from_the_nearest_Ru_site_A": 0.08, "Bader_charge_e": 0.9}, "emptiest_Ru_site_before_it_was_emptied": {"height_A": -1.16, "neighbours_A": {"Ta": [2.49], "Ru": [2.6, 2.65, 2.66, 2.66, 2.68, 2.68, 2.73, 2.74, 2.77]}, "next_atom_beyond_those_A": 3.22, "Voronoi_volume_A3": 14.5}, "nearest_atom_to_that_site_now_A": 2.0, "W_to_that_A": 2.63, "over_the_lowest_form_eV": {"r²SCAN": 0.0}}, {"form": "B", "W": {"height_A": -3.27, "neighbours_A": {"Ru": [2.63, 2.65, 2.66, 2.67, 2.67, 2.69, 2.7, 2.71, 2.72, 2.76, 2.84]}, "next_atom_beyond_those_A": 3.59, "Voronoi_volume_A3": 15.1, "from_the_nearest_Ru_site_A": 0.08, "Bader_charge_e": 0.87}, "emptiest_Ru_site_before_it_was_emptied": {"height_A": -3.31, "neighbours_A": {"Ru": [2.6, 2.62, 2.62, 2.63, 2.64, 2.68, 2.69, 2.69, 2.7, 2.73, 2.73, 2.74]}, "next_atom_beyond_those_A": 3.74, "Voronoi_volume_A3": 13.5}, "nearest_atom_to_that_site_now_A": 2.49, "W_to_that_A": 2.6, "over_the_lowest_form_eV": {"r²SCAN": 0.6}}, {"form": "C", "W": {"height_A": -3.22, "neighbours_A": {"Ru": [2.63, 2.65, 2.65, 2.66, 2.67, 2.67, 2.69, 2.7, 2.7, 2.75, 2.76]}, "next_atom_beyond_those_A": 3.56, "Voronoi_volume_A3": 14.8, "from_the_nearest_Ru_site_A": 0.09, "Bader_charge_e": 0.89}, "emptiest_Ru_site_before_it_was_emptied": {"height_A": -1.14, "neighbours_A": {"Ru": [2.62, 2.63, 2.65, 2.65, 2.65, 2.66, 2.68, 2.78, 2.83], "Ta": [2.66, 2.87, 3.11]}, "next_atom_beyond_those_A": 3.72, "Voronoi_volume_A3": 14.3}, "nearest_atom_to_that_site_now_A": 2.56, "W_to_that_A": 2.58, "over_the_lowest_form_eV": {"r²SCAN": 0.65}}, {"form": "D", "W": {"height_A": -1.28, "neighbours_A": {"Ru": [2.55, 2.56, 2.63, 2.63, 2.63, 2.64, 2.82, 2.85], "Ta": [2.85, 2.88, 3.05]}, "next_atom_beyond_those_A": 3.59, "Voronoi_volume_A3": 15.2, "from_the_nearest_Ru_site_A": 0.15, "Bader_charge_e": 0.49}, "emptiest_Ru_site_before_it_was_emptied": {"height_A": -1.16, "neighbours_A": {"Ru": [2.55, 2.63, 2.63, 2.65, 2.67, 2.68, 2.77, 2.78, 2.83], "Ta": [2.55, 3.0, 3.1]}, "next_atom_beyond_those_A": 3.72, "Voronoi_volume_A3": 14.2}, "nearest_atom_to_that_site_now_A": 2.27, "W_to_that_A": 2.66, "over_the_lowest_form_eV": {"r²SCAN": 0.73}}, {"form": "E", "W": {"height_A": -3.31, "neighbours_A": {"Ru": [2.59, 2.63, 2.63, 2.65, 2.66, 2.67, 2.67, 2.7, 2.76, 2.76, 2.81]}, "next_atom_beyond_those_A": 3.65, "Voronoi_volume_A3": 14.7, "from_the_nearest_Ru_site_A": 0.06, "Bader_charge_e": 0.89}, "emptiest_Ru_site_before_it_was_emptied": {"height_A": -3.3, "neighbours_A": {"Ru": [2.62, 2.62, 2.63, 2.63, 2.65, 2.68, 2.68, 2.68, 2.69, 2.72, 2.72, 2.73]}, "next_atom_beyond_those_A": 3.72, "Voronoi_volume_A3": 13.5}, "nearest_atom_to_that_site_now_A": 2.46, "W_to_that_A": 2.61, "over_the_lowest_form_eV": {"r²SCAN": 0.75}}, {"form": "F", "W": {"height_A": -1.38, "neighbours_A": {"Ru": [2.44, 2.56, 2.57, 2.66, 2.67, 2.83, 2.84, 2.94], "Ta": [2.81, 3.12, 3.16]}, "next_atom_beyond_those_A": 3.56, "Voronoi_volume_A3": 16.0, "from_the_nearest_Ru_site_A": 0.27, "Bader_charge_e": 0.59}, "emptiest_Ru_site_before_it_was_emptied": {"height_A": -3.31, "neighbours_A": {"Ru": [2.6, 2.62, 2.62, 2.63, 2.64, 2.68, 2.69, 2.69, 2.7, 2.73, 2.73, 2.74]}, "next_atom_beyond_those_A": 3.74, "Voronoi_volume_A3": 13.5}, "nearest_atom_to_that_site_now_A": 2.36, "W_to_that_A": 2.36, "over_the_lowest_form_eV": {"r²SCAN": 0.96}}, {"form": "G", "W": {"height_A": -1.34, "neighbours_A": {"Ru": [2.53, 2.56, 2.62, 2.62, 2.7, 2.72, 2.85, 2.9], "Ta": [2.87, 2.99, 3.17]}, "next_atom_beyond_those_A": 3.55, "Voronoi_volume_A3": 16.1, "from_the_nearest_Ru_site_A": 0.24, "Bader_charge_e": 0.59}, "emptiest_Ru_site_before_it_was_emptied": {"height_A": -3.29, "neighbours_A": {"Ru": [2.62, 2.62, 2.63, 2.63, 2.66, 2.67, 2.69, 2.69, 2.7, 2.7, 2.71, 2.73]}, "next_atom_beyond_those_A": 3.66, "Voronoi_volume_A3": 13.5}, "nearest_atom_to_that_site_now_A": 2.39, "W_to_that_A": 2.39, "over_the_lowest_form_eV": {"r²SCAN": 1.08}}, {"form": "H", "W": {"height_A": -1.32, "neighbours_A": {"Ru": [2.52, 2.54, 2.6, 2.65, 2.69, 2.71, 2.77, 2.88], "Ta": [2.84, 2.98, 3.22]}, "next_atom_beyond_those_A": 3.58, "Voronoi_volume_A3": 15.9, "from_the_nearest_Ru_site_A": 0.2, "Bader_charge_e": 0.6}, "emptiest_Ru_site_before_it_was_emptied": {"height_A": -3.29, "neighbours_A": {"Ru": [2.62, 2.62, 2.63, 2.63, 2.66, 2.67, 2.69, 2.69, 2.7, 2.7, 2.71, 2.73]}, "next_atom_beyond_those_A": 3.66, "Voronoi_volume_A3": 13.5}, "nearest_atom_to_that_site_now_A": 2.47, "W_to_that_A": 2.47, "over_the_lowest_form_eV": {"r²SCAN": 1.15}}, {"form": "I", "W": {"height_A": -1.25, "neighbours_A": {"Ru": [2.55, 2.56, 2.59, 2.61, 2.63, 2.66, 2.82, 2.84, 2.84], "Ta": [2.73, 3.01, 3.1]}, "next_atom_beyond_those_A": 3.69, "Voronoi_volume_A3": 14.3, "from_the_nearest_Ru_site_A": 0.1, "Bader_charge_e": 0.54}, "emptiest_Ru_site_before_it_was_emptied": {"height_A": -1.14, "neighbours_A": {"Ru": [2.62, 2.63, 2.65, 2.65, 2.65, 2.66, 2.68, 2.78, 2.83], "Ta": [2.66, 2.87, 3.11]}, "next_atom_beyond_those_A": 3.72, "Voronoi_volume_A3": 14.3}, "nearest_atom_to_that_site_now_A": 2.54, "W_to_that_A": 4.53, "over_the_lowest_form_eV": {"r²SCAN": 1.18}}], "lowest_form_over_the_lowest_state_of_W_here_eV": {"r²SCAN": 1.82, "PBEsol": 1.94, "RPBE": 1.72}, "main_hops": [{"hop": 1, "between_forms": ["B", "E"], "atoms_that_move_A": [["W", 2.54]], "W_at_the_top": {"height_A": -3.14, "neighbours_A": {"Ru": [2.43, 2.52, 2.53, 2.53, 2.7, 2.77, 2.94, 2.95]}, "next_atom_beyond_those_A": 3.21, "Voronoi_volume_A3": 17.0, "Bader_charge_e": 0.86}, "top_over_its_two_ends_eV": {"r²SCAN": [1.59, 1.45]}, "top_over_the_lowest_form_eV": {"r²SCAN": 2.2}}, {"hop": 2, "between_forms": ["F", "I"], "atoms_that_move_A": [["Ru", 2.67], ["Ru", 2.53]], "Ru_at_the_top": {"height_A": -1.22, "neighbours_A": {"Ru": [2.53, 2.57, 2.6, 2.61, 2.64, 2.66, 2.78, 2.78], "Ta": [2.69, 2.79, 2.84]}, "next_atom_beyond_those_A": 3.52, "Voronoi_volume_A3": 14.1, "Bader_charge_e": -0.42}, "top_over_its_two_ends_eV": {"r²SCAN": [1.25, 1.03]}, "top_over_the_lowest_form_eV": {"r²SCAN": 2.21}}, {"hop": 3, "between_forms": ["C", "H"], "atoms_that_move_A": [["W", 2.39]], "W_at_the_top": {"height_A": -2.18, "neighbours_A": {"Ru": [2.44, 2.47, 2.48, 2.53, 2.78, 2.98, 2.98, 3.03]}, "next_atom_beyond_those_A": 3.32, "Voronoi_volume_A3": 17.5, "Bader_charge_e": 0.8}, "top_over_its_two_ends_eV": {"r²SCAN": [1.69, 1.19]}, "top_over_the_lowest_form_eV": {"r²SCAN": 2.34}}, {"hop": 4, "between_forms": ["H", "one that isn't listed"], "atoms_that_move_A": [["Ru", 2.74]], "Ru_at_the_top": {"height_A": -2.24, "neighbours_A": {"Ru": [2.49, 2.53, 2.54, 2.83, 2.88, 2.91, 2.98], "W": [2.52], "Ta": [2.72]}, "next_atom_beyond_those_A": 3.31, "Voronoi_volume_A3": 16.2, "Bader_charge_e": -0.28}, "top_over_the_lowest_form_eV": {"r²SCAN": 2.42}}, {"hop": 5, "between_forms": ["G", "D"], "atoms_that_move_A": [["Ru", 2.78]], "Ru_at_the_top": {"height_A": -2.24, "neighbours_A": {"Ru": [2.51, 2.51, 2.56, 2.81, 2.89, 2.93, 2.98], "W": [2.51], "Ta": [2.71]}, "next_atom_beyond_those_A": 3.32, "Voronoi_volume_A3": 16.2, "Bader_charge_e": -0.29}, "top_over_its_two_ends_eV": {"r²SCAN": [1.36, 1.7]}, "top_over_the_lowest_form_eV": {"r²SCAN": 2.43}}], "lowest_route_along_[2-1-10]": {"hops_in_a_repeat": 8, "repeat_A": {"[2-1-10]": 5.41, "[01-10]": 0.0}, "highest_hop": 2, "migration_barrier_eV": {"r²SCAN": 2.21, "PBEsol": 2.35, "RPBE": 2.07}}, "lowest_route_along_[01-10]": {"hops_in_a_repeat": 24, "repeat_A": {"[2-1-10]": 6.76, "[01-10]": 7.03}, "highest_hop": 5, "migration_barrier_eV": {"r²SCAN": 2.43, "PBEsol": 2.51, "RPBE": 2.25}}}, {"defect": "W as an interstitial, or on a site beside an interstitial Ru atom", "not_calculated": "The learned potential put this defect's forms, and any routes that it found, over 1 eV above another's."}], "result": {"in the perfect crystal": {"carried_in_r²SCAN_by": "W in place of Ru, with one Ru vacancy", "activation_energy_eV": {"r²SCAN": 5.27, "PBEsol": 5.56, "RPBE": 4.9}}, "along [2-1-10]": {"carried_in_r²SCAN_by": "W in place of Ru, with one Ru vacancy", "activation_energy_eV": {"r²SCAN": 4.04, "PBEsol": 4.29, "RPBE": 3.8}}, "along [01-10]": {"carried_in_r²SCAN_by": "W in place of Ru, with one Ru vacancy", "activation_energy_eV": {"r²SCAN": 4.26, "PBEsol": 4.45, "RPBE": 3.97}}, "segregation_energy_eV_negative_if_bound": {"r²SCAN": -0.1, "PBEsol": -0.11, "RPBE": -0.09}, "easiest_top_over_the_lowest_state_in_the_perfect_crystal_eV": {"r²SCAN": 3.93, "PBEsol": 4.18, "RPBE": 3.7}, "easiest_direction_less_the_perfect_crystal_eV": {"r²SCAN": -1.23, "PBEsol": -1.26, "RPBE": -1.11}, "agreement": "The methods agree on the sign. In r²SCAN, PBEsol and RPBE the activation energy is lower along the interface. They span 0.15 eV, or 12% of the largest.", "with_the_segregation_energy_counted": {"about": "That difference plus the segregation energy is the change in the activation energy of the flux of W, while it's dilute and in equilibrium with the perfect crystal. A strongly bound one soon fills its sites, and then gains less.", "easiest_direction_less_the_perfect_crystal_eV": {"r²SCAN": -1.33, "PBEsol": -1.37, "RPBE": -1.2}, "agreement": "The methods agree on the sign. In r²SCAN, PBEsol and RPBE that flux has a lower activation energy along the interface. They span 0.17 eV, or 12% of the largest."}, "log10_rates": {"about": "The common logarithm of (kT/h) exp(−E/kT), per second, with that activation energy as E. The prefactor is assumed, and entropies and correlation are left out, so it may be off by a few powers of ten.", "at_100_C": {"easiest direction": {"r²SCAN": -41.7, "PBEsol": -45.1, "RPBE": -38.4, "spread": 6.7}, "perfect crystal": {"r²SCAN": -58.3, "PBEsol": -62.2, "RPBE": -53.3, "spread": 8.9}}, "at_400_C": {"easiest direction": {"r²SCAN": -17.1, "PBEsol": -19.0, "RPBE": -15.3, "spread": 3.7}, "perfect crystal": {"r²SCAN": -26.3, "PBEsol": -28.5, "RPBE": -23.5, "spread": 5.0}}}}, "structures": {"of": "W in place of Ru, with one Ru vacancy, at the interface, relaxed in r²SCAN", "cell_A": [[-4.0563, 7.0257, 0.0], [-6.7605, -7.0257, 0.0], [-0.5443, -0.341, 24.4468]], "interface_at_z_A": 12.22, "symbols": "Ta Ta Ta Ta Ta Ta Ta Ta Ta Ta Ru Ru Ru Ru Ru Ru Ru Ru Ru Ru Ru Ru Ta Ta Ta Ta Ta Ta Ta Ta Ta Ta Ta Ta Ta Ta Ta Ta Ta Ta Ta Ta Ta Ta Ta Ta Ta Ta Ta Ta Ta Ta Ru Ru Ru Ru Ru Ru Ru Ru Ru Ru Ru Ru Ru Ru Ru Ru Ru Ru Ru Ru Ru Ru Ru Ru Ru Ru Ru Ru Ru Ru Ru Ru Ru Ru Ru Ru Ru Ru Ru Ru Ru Ru Ru Ru Ru Ru Ru Ru Ru Ru Ru Ru Ru Ru Ru Ru Ru Ru Ru Ru Ru Ru Ru Ru Ru Ru Ru Ru Ru Ru W", "lowest_form_A": [[0.28, 4.83, 20.45], [-2.08, 3.42, 20.44], [-4.49, 1.96, 20.4], [-1.67, 0.65, 20.43], [-2.71, 6.16, 20.43], [5.69, 4.83, 20.45], [3.33, 3.42, 20.44], [0.92, 1.96, 20.4], [3.74, 0.65, 20.43], [2.7, 6.16, 20.43], [-5.34, 2.44, 22.7], [-1.22, 4.78, 22.73], [-3.85, 0.14, 22.74], [-3.85, 4.68, 22.71], [-1.08, -0.02, 22.76], [-2.58, 2.34, 22.74], [0.06, 2.44, 22.7], [4.19, 4.78, 22.73], [1.56, 0.14, 22.74], [1.56, 4.68, 22.71], [4.32, -0.02, 22.76], [2.82, 2.34, 22.74], [-5.53, -0.17, 13.39], [-1.38, 5.6, 13.37], [-3.8, 4.2, 13.36], [-0.72, 2.81, 13.36], [-3.15, 1.41, 13.38], [-2.78, 6.28, 15.66], [0.23, 4.84, 15.75], [-2.19, 3.45, 15.72], [-4.62, 2.05, 15.73], [-1.61, 0.62, 15.64], [-1.22, 5.52, 18.06], [-3.66, 4.14, 18.06], [-0.66, 2.72, 18.04], [-3.1, 1.32, 18.05], [-5.56, -0.09, 18.07], [-0.2, -0.03, 12.93], [4.06, 5.59, 13.38], [1.73, 4.08, 13.38], [4.71, 2.7, 13.37], [2.28, 1.34, 13.36], [2.68, 6.25, 15.74], [5.64, 4.85, 15.74], [3.24, 3.42, 15.74], [0.79, 2.06, 15.71], [3.77, 0.6, 15.73], [4.2, 5.52, 18.06], [1.75, 4.14, 18.08], [4.76, 2.7, 18.06], [2.3, 1.31, 18.06], [-0.15, -0.07, 18.04], [-0.65, 3.52, 0.42], [-1.98, 5.87, 0.42], [-4.68, 1.18, 0.43], [0.73, 5.83, 0.43], [-1.95, 1.16, 0.45], [-3.35, 3.5, 0.42], [-4.68, 2.73, 2.54], [-0.62, 5.07, 2.53], [-3.31, 0.38, 2.54], [-3.31, 5.06, 2.54], [-0.61, 0.37, 2.55], [-1.97, 2.72, 2.53], [-0.61, 3.5, 4.7], [-1.95, 5.84, 4.68], [-4.66, 1.16, 4.68], [0.75, 5.84, 4.69], [-1.96, 1.16, 4.67], [-3.31, 3.49, 4.68], [-4.65, 2.71, 6.84], [-0.58, 5.04, 6.83], [-3.28, 0.37, 6.85], [-3.3, 5.05, 6.84], [-0.59, 0.38, 6.81], [-1.94, 2.71, 6.84], [-0.58, 3.46, 8.97], [-1.88, 5.83, 8.91], [-4.64, 1.14, 8.94], [0.78, 5.83, 8.94], [-1.92, 1.14, 8.97], [-3.31, 3.48, 8.94], [-4.61, 2.65, 11.1], [-0.45, 4.98, 11.13], [-3.31, 0.32, 11.11], [-3.19, 5.07, 11.04], [-1.99, 2.74, 11.12], [4.76, 3.52, 0.43], [3.42, 5.87, 0.42], [0.73, 1.18, 0.43], [6.14, 5.83, 0.44], [3.46, 1.16, 0.45], [2.06, 3.5, 0.42], [0.73, 2.73, 2.54], [4.79, 5.07, 2.54], [2.09, 0.38, 2.54], [2.09, 5.06, 2.53], [4.8, 0.37, 2.54], [3.44, 2.72, 2.54], [4.81, 3.49, 4.68], [3.45, 5.84, 4.68], [0.76, 1.16, 4.66], [6.16, 5.84, 4.7], [3.45, 1.15, 4.69], [2.1, 3.5, 4.69], [0.76, 2.71, 6.83], [4.83, 5.05, 6.84], [2.1, 0.37, 6.82], [2.12, 5.06, 6.83], [4.81, 0.37, 6.83], [3.46, 2.72, 6.84], [4.82, 3.47, 8.95], [3.49, 5.82, 8.94], [0.74, 1.12, 8.94], [3.45, 1.16, 8.93], [2.11, 3.5, 8.95], [0.77, 2.6, 11.14], [4.95, 5.0, 11.14], [2.06, 0.3, 11.03], [2.17, 5.1, 11.09], [4.77, 0.44, 11.04], [3.42, 2.75, 11.1], [-0.57, -1.14, 8.99]], "top_of_the_easiest_route_A": [[0.28, 4.83, 20.45], [-2.08, 3.42, 20.44], [-4.49, 1.96, 20.4], [-1.67, 0.65, 20.43], [-2.71, 6.16, 20.43], [5.69, 4.83, 20.45], [3.33, 3.42, 20.44], [0.92, 1.96, 20.4], [3.74, 0.65, 20.43], [2.7, 6.16, 20.43], [-5.34, 2.44, 22.7], [-1.22, 4.78, 22.73], [-3.85, 0.14, 22.74], [-3.85, 4.68, 22.71], [-1.08, -0.02, 22.76], [-2.58, 2.34, 22.74], [0.06, 2.44, 22.7], [4.19, 4.78, 22.73], [1.56, 0.14, 22.74], [1.56, 4.68, 22.71], [4.32, -0.02, 22.76], [2.82, 2.34, 22.74], [-5.64, -0.4, 13.34], [-1.4, 5.19, 13.55], [-3.82, 3.84, 13.44], [-0.69, 2.4, 13.37], [-3.22, 1.16, 13.4], [-2.8, 6.03, 15.76], [0.24, 4.63, 15.76], [-2.2, 3.22, 15.77], [-4.7, 1.85, 15.73], [-1.68, 0.45, 15.74], [-1.23, 5.42, 18.07], [-3.68, 4.04, 18.09], [-0.66, 2.62, 18.05], [-3.13, 1.23, 18.07], [-5.59, -0.18, 18.06], [-0.29, -0.45, 13.39], [3.96, 5.34, 13.38], [1.73, 3.75, 13.34], [4.6, 2.43, 13.37], [2.2, 0.8, 12.42], [2.62, 6.08, 15.74], [5.59, 4.68, 15.77], [3.22, 3.29, 15.76], [0.82, 1.82, 15.64], [3.68, 0.43, 15.64], [4.17, 5.44, 18.08], [1.74, 4.04, 18.08], [4.73, 2.62, 18.06], [2.29, 1.21, 18.05], [-0.16, -0.17, 18.07], [-0.65, 3.55, 0.42], [-1.98, 5.9, 0.43], [-4.68, 1.21, 0.43], [0.73, 5.86, 0.42], [-1.95, 1.19, 0.45], [-3.35, 3.53, 0.41], [-4.68, 2.78, 2.52], [-0.62, 5.12, 2.52], [-3.31, 0.44, 2.53], [-3.31, 5.12, 2.52], [-0.6, 0.43, 2.55], [-1.97, 2.78, 2.54], [-0.61, 3.59, 4.67], [-1.96, 5.93, 4.69], [-4.65, 1.24, 4.67], [0.75, 5.92, 4.67], [-1.95, 1.24, 4.68], [-3.3, 3.58, 4.67], [-4.64, 2.82, 6.8], [-0.61, 5.18, 6.8], [-3.28, 0.48, 6.8], [-3.26, 5.17, 6.82], [-0.59, 0.48, 6.79], [-1.93, 2.84, 6.83], [-0.62, 3.66, 8.96], [-4.61, 1.27, 8.91], [0.7, 5.96, 8.95], [-1.92, 1.26, 8.94], [-3.29, 3.58, 8.94], [-4.64, 2.7, 11.1], [-0.33, 4.99, 11.37], [-3.25, 0.4, 11.04], [-0.42, 0.53, 11.06], [-1.94, 2.8, 11.16], [4.76, 3.55, 0.42], [3.42, 5.9, 0.42], [0.73, 1.21, 0.42], [6.14, 5.86, 0.42], [3.46, 1.19, 0.44], [2.06, 3.53, 0.42], [0.73, 2.79, 2.53], [4.79, 5.12, 2.52], [2.1, 0.44, 2.54], [2.1, 5.12, 2.52], [4.8, 0.43, 2.55], [3.44, 2.78, 2.53], [4.82, 3.59, 4.67], [3.46, 5.93, 4.67], [0.76, 1.25, 4.67], [6.17, 5.92, 4.67], [3.45, 1.24, 4.67], [2.1, 3.59, 4.68], [0.75, 2.87, 6.8], [4.83, 5.16, 6.81], [2.12, 0.45, 6.82], [2.12, 5.18, 6.82], [4.83, 0.48, 6.8], [3.47, 2.87, 6.78], [4.86, 3.61, 8.94], [3.53, 5.94, 8.91], [0.73, 1.34, 8.81], [6.25, 5.97, 8.92], [3.54, 1.38, 8.8], [2.13, 3.64, 8.92], [0.83, 2.77, 11.0], [5.01, 5.1, 11.1], [2.26, -0.29, 10.02], [2.2, 5.19, 11.06], [4.72, 0.52, 11.01], [3.47, 2.9, 11.11], [-3.2, 5.12, 11.08]]}, "notes_on_the_results": {"doubts": ["For W in place of Ru, with one Ru vacancy, at the interface: at its highest point along [01-10] the two sides have sheared by 0.4 Å, which one defect couldn't do to a wide interface, so that barrier may depend on the cell's width.", "For W in place of Ru, with one Ru vacancy, at the interface: the host can rebuild around it into a structure that is 0.63 eV lower in r²SCAN, at the relaxations' settings. That was set aside, so its forms here are only metastable, and a route through rebuilt ones might have a lower top."]}, "run_times": ["search for forms and paths on the learned potential PET-MAD, 19 runs (95 to 124 atoms): 2 to 2,807 s each on 8 vCPUs (AMD EPYC, Intel Xeon).", "search for forms and paths on the learned potential PET-MAD, 2 runs (123 to 125 atoms): 4,546 to 5,101 s each on 16 vCPUs (AMD EPYC).", "force constants on the learned potential PET-MAD, from which DFT's optimiser starts, 20 runs (123 to 124 atoms): 30 to 406 s each on 8 vCPUs (AMD EPYC, Intel Xeon).", "r²SCAN relaxations of forms, paths and saddles in the DFT code, 22 runs (123 to 124 atoms): 14 to 347 s each on one H100.", "r²SCAN single point, with a search for lower electronic states, in the DFT code, 16 runs (123 to 124 atoms): 50 to 66 s each on one H100.", "PBEsol stresses of the perfect crystal, for its lattice, in the DFT code (2 atoms): 13 s on 16 vCPUs (AMD EPYC).", "PBEsol single point, with a search for lower electronic states, in the DFT code, 7 runs (123 to 124 atoms): 23 to 27 s each on one H100.", "RPBE stresses of the perfect crystal, for its lattice, in the DFT code (2 atoms): 13 s on 16 vCPUs (AMD EPYC).", "RPBE single point, with a search for lower electronic states, in the DFT code, 8 runs (123 to 124 atoms): 24 to 32 s each on one H100.", "r²SCAN single point, with a search for lower electronic states, in the DFT code (124 atoms): 48 s on one H200.", "PBEsol single point, with a search for lower electronic states, in the DFT code (124 atoms): 27 s on one H200.", "r²SCAN relaxations of forms, paths and saddles in the DFT code, 18 runs (95 to 96 atoms): 200 to 1,096 s each on 8 vCPUs (AMD EPYC, Intel Xeon).", "r²SCAN single point, with a search for lower electronic states, in the DFT code, 10 runs (95 to 96 atoms): 676 to 2,113 s each on 8 vCPUs (AMD EPYC, AMD EPYC 9755, Intel Xeon).", "PBEsol single point, with a search for lower electronic states, in the DFT code, 5 runs (95 to 96 atoms): 238 to 906 s each on 8 vCPUs (AMD EPYC, Intel Xeon).", "RPBE single point, with a search for lower electronic states, in the DFT code, 5 runs (95 to 96 atoms): 251 to 493 s each on 8 vCPUs (AMD EPYC)."]}